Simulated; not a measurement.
{"formula": "YMg4Au", "space_group": "P-62m", "property": "Bader charges", "method": {"name": "r²SCAN, with Bader's analysis of the density", "program": "our DFT code", "known_error": "In our tests on over 100 crystals, our DFT code's and VASP's mean charges of an element differed by 0.01 e in the median, and by about 0.3 e at most, in perchlorates, where our DFT code's match a calculation with all the electrons."}, "notes": ["Sites are numbered by element in the order of the structure's list, and are given only where an element's atoms differ by 0.05 e or more.", "A Bader charge is not an oxidation state: in a salt it's usually smaller, and in an alloy it also counts how the atoms share the space.", "Our own script averages the atoms' charges, and gives any maximum of the density on a bond between two like atoms of a non-metal or metalloid to those atoms.", "Electrons between the atoms, as in an electride, count as an atom's unless the density has a maximum there.", "The values leave out spin–orbit coupling."], "caution": "The crystal's structure or ground state is in some doubt; see the notes after the results.", "structure": {"cell": {"a": 10.119, "c": 4.545}, "sites": [["Y", "3f", 0.4062, 0, 0], ["Mg", "3f", 0.7391, 0, 0], ["Mg", "3g", 0.1693, 0, 0.5], ["Mg", "6k", 0.1803, 0.6996, 0.5], ["Au", "1a", 0, 0, 0], ["Au", "2c", "1/3", "2/3", 0]], "relaxed_in": "r²SCAN", "starting_structure": "a guess, made by putting other elements into a known structure and scaling its cell"}, "values": {"mean_charges_e": {"Y": 1.38, "Mg": 0.63, "Au": -3.66}, "charges_of_unlike_sites_e": {"Mg1": 0.8, "Mg2": 0.23, "Mg3": 0.75, "Au1": -4.28, "Au2": -3.35}, "mean_basin_volumes_Å3": {"Y": 20.6, "Mg": 15.8, "Au": 48.3}, "electrons_outside_the_atoms_per_formula_unit": 0.24}, "ground_state": {"method": "r²SCAN", "program": "our DFT code", "energy_above_hull_meV_per_atom": 17, "magnetic_order": "none"}, "notes_on_the_results": {"notes": ["The density has maxima away from the nuclei, whose 0.24 electrons per formula unit belong to no atom.", "The remaining notes are on the crystal's structure and ground state.", "Another structure of this formula, one built by analogy in space group Cmmm, lies 12 meV per atom below the crystal."]}, "run_times": {"this_property": ["Our DFT code, r²SCAN single point with Bader charges (18 atoms, 275 k-points): 64 s on 4 vCPUs (Intel Xeon)."]}}